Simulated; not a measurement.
{"series": "Core-level shifts of Ti in hafnon, HfSiO₄", "what_changes": "its site, its partner and the charge", "about": "These values are gathered from the members' own records, and the series may have further members that aren't given here. A pair of members is compared in the methods that have both. The methods disagree on it if two put it in opposite orders, each by more than any stated margin, and it's otherwise too close to tell if one is within that margin. Signs are counted likewise. A percentage is null where the mean size is within the margin. Agreement between methods doesn't show that they're right.", "quantities": [{"quantity": "its Ti 2p shift, against the line of Ti_Hf(0) in the same crystal, in eV", "methods_and_checks": ["Each is a ΔSCF shift in VASP, with a whole core hole, on r²SCAN's structure in a cell of 180 sites, and is positive for a higher binding energy. A small v is a vacancy. This method missed its lab check: r²SCAN's shifts of hosts' atoms were a mean 56% off those measured for the same bonds at surfaces, at interfaces and in films, mostly too large at charged defects and too small at neutral ones, and its shifts of guests were 89% off. That of Si–H in silicon had the wrong sign, and no metal's line was checked."], "members": [{"member": "Al_Si–Ti_Hf(-1)", "note": "The Ti has 8 O at 1.89 to 2.29 Å.", "r²SCAN": -0.5, "HSE06": -0.53, "PBEsol": -0.48}, {"member": "B_Si–Ti_Hf(-1)", "note": "The Ti has 8 O at 2.00 to 2.65 Å.", "r²SCAN": -0.56, "HSE06": -0.54, "PBEsol": -0.55}, {"member": "F_O–Ti_Hf(+1)", "note": "The Ti has 7 O at 1.94 to 2.27 Å. With the hole the lowest empty level lies only 0.14 eV in PBEsol above the highest filled one, at this k-point. So some charge may have fallen towards that hole, or another final state may lie close by, and this shift is less sure.", "r²SCAN": 0.44, "HSE06": 0.48, "PBEsol": 0.41}, {"member": "La_Hf–Ti_Hf(-1)", "note": "The Ti has 8 O at 1.96 to 2.69 Å.", "r²SCAN": -0.28, "PBEsol": -0.28}, {"member": "N_O–Ti_Hf(+1)", "note": "The Ti has 7 O at 1.93 to 2.47 Å and 1 N at 2.16 Å.", "r²SCAN": -0.22, "HSE06": -0.31, "PBEsol": -0.18}, {"member": "N_O–Ti_Hf(-1)", "note": "The Ti has 1 N at 1.83 Å and 7 O at 2.08 to 2.49 Å.", "r²SCAN": -1.45, "HSE06": -1.65, "PBEsol": -1.36}, {"member": "P_Si–Ti_Hf(+1)", "note": "The Ti has 8 O at 2.01 to 2.43 Å.", "r²SCAN": 0.43, "PBEsol": 0.4}, {"member": "Si_Hf–Ti_Hf(0)", "note": "The Ti has 8 O at 1.86 to 2.69 Å.", "r²SCAN": -0.24, "HSE06": -0.25, "PBEsol": -0.22}, {"member": "Ti_Hf–H_i(+1)", "note": "The Ti has 8 O at 1.91 to 2.33 Å.", "r²SCAN": 0.35, "HSE06": 0.36, "PBEsol": 0.34}, {"member": "Ti_Hf–Y_Hf(-1)", "note": "The Ti has 8 O at 1.98 to 2.37 Å.", "r²SCAN": -0.31, "HSE06": -0.31, "PBEsol": -0.31}, {"member": "Ti_Hf–v_Hf(-2)", "note": "The Ti has 7 O at 1.83 to 2.16 Å.", "r²SCAN": -0.85, "HSE06": -0.88, "PBEsol": -0.82}, {"member": "Ti_Hf–v_Hf(0)", "note": "The Ti has 7 O at 1.84 to 2.18 Å.", "r²SCAN": -0.28, "HSE06": -0.31, "PBEsol": -0.26}, {"member": "Ti_Hf–v_O(+2)", "note": "The Ti has 7 O at 1.86 to 2.33 Å. With the hole the lowest empty level lies only 0.18 eV in r²SCAN and 0.11 eV in PBEsol above the highest filled one, at this k-point. So some charge may have fallen towards that hole, or another final state may lie close by, and this shift is less sure.", "r²SCAN": 0.58, "HSE06": 0.59, "PBEsol": 0.57}, {"member": "Ti_Hf–v_O(0)", "note": "The Ti has 7 O at 2.02 to 2.24 Å. With the hole the far atoms feel only part of the charge that they do of a hole in the perfect crystal (68% in r²SCAN, 64% in HSE06 and 65% in PBEsol). So some charge may have fallen towards that hole, or another final state may lie close by, and this shift is less sure.", "r²SCAN": -1.03, "HSE06": -1.37, "PBEsol": -0.92}], "agreement": {"margin": 0.1, "all methods": {"on_each_member's_sign": {"agree": 14, "disagree": 0}, "on_each_pair's_order": {"agree": 76, "disagree": 0, "too_close_to_tell": 15}}, "PBEsol against r²SCAN": {"on_each_member's_sign": {"agree": 14, "disagree": 0}, "on_each_pair's_order": {"agree": 76, "disagree": 0, "too_close_to_tell": 15}, "mean_difference": 0.0186, "mean_absolute_difference_as_percent_of_the_mean_size": 5.6, "mean_absolute_difference_in_changes_between_members_as_percent_of_their_mean_size": 6.5}, "HSE06 against r²SCAN": {"on_each_member's_sign": {"agree": 12, "disagree": 0}, "on_each_pair's_order": {"agree": 58, "disagree": 0, "too_close_to_tell": 8}, "mean_difference": -0.0542, "mean_absolute_difference_as_percent_of_the_mean_size": 11.9, "mean_absolute_difference_in_changes_between_members_as_percent_of_their_mean_size": 15.4}}}]}